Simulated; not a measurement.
{"material": "Pmc2₁ AlGaN₂(100) [wurtzite (11-20)] on Cmc2₁ Zn₂PN₃(100)", "family": "junctions of semiconductors and insulators", "design": {"substrate": "Zn2PN3", "film": "AlGaN2", "fit": 1}, "method": "One abrupt interface between two stoichiometric slabs in vacuum, at 0 K, with the film strained to the substrate. Indices are on the axes of each space group's standard setting. Each crystal was relaxed beforehand in r²SCAN+rVV10 in VASP. The learned potential PET-MAD ranked its faces and endings, and with D3 chose the arrangement, and but for magnetic metals and some other magnets set the film's thinning and inner displacements and each slab's far face, which DFT holds as they are. r²SCAN+rVV10 in our DFT code (PAW, 480 eV, dipole correction) relaxed up to 6 Å on each side of the interface, and the same atoms of each slab alone, for up to three pairs of endings. The values are those of the pair with the highest work of separation less the cost of its two cuts, which is the potential's less what the bare slabs gain in DFT. Band edges are those of the unstrained bulk crystals in HSE06, plus any spin–orbit shift from r²SCAN in VASP, lined up by the atoms' potentials in each slab's middle, and followed to the interface along any field there.", "check_against_measurements": {"summary": "The valence offsets were compared with published measurements on 103 pairs, whatever face was measured, and the conduction offsets on 40, many of them derived from measured gaps. They were 0.91 and 0.93 eV off (root mean square). Half of the valence offsets were within 0.38 eV, but 19 missed by over 1 eV, and the worst by 3.9 eV. Sorted afterwards, those with a face that is said to be made neutral by a partly filled plane, or with a warning of a field, did no better than predicting no change, and those with a gap of over 6 eV were about 1.2 eV off. The work and the dipole are unchecked. About a fifth of the library was added after this comparison: most of its magnets, ordered alloys and semimetals, every crystal of over 24 atoms, and those with Pr, Nd or a noble gas.", "properties": {"valence offset": {"bar": "missed, with a mean error in a change of 0.92 eV, against a bar of 0.35 and 1.76 for predicting no change", "least_change_taken_as_resolved": "0.95 eV"}, "conduction offset": {"bar": "missed, with a mean error in a change of 0.70 eV, against a bar of 0.35 and 1.42 for predicting no change", "least_change_taken_as_resolved": "0.95 eV"}}}, "warnings": ["Under this face, AlGaN₂'s ordered cell has planes with unlike shares of Ga and Al, where a random alloy's are alike. So its bare levels and the values belong to this ordering and ending, and needn't be the alloy's.", "AlGaN₂ is a small ordered cell, which stands for a crystal whose mixed atoms are usually disordered. Its gap and band edges may differ from a random one's by a few tenths of an eV.", "Nothing tests how far the two crystals would react in time, or whether this interface could be grown. Other faces, endings or oxygen contents can give very different values."], "substrate": {"formula": "Zn2PN3", "space_group": "Cmc2_1", "lattice_lengths_A": [9.309, 5.438, 4.92], "face": "(100)", "cells_in_the_ending": 1, "outer_planes_before_relaxing": "Zn₂N₂, P₂N₂ at 1.5 Å, Zn₂N₂ at 3.0 Å", "on_the_relaxed_bare_face": "each element's outermost atom lies at a depth of 0.0 Å for N, 0.1 Å for Zn and 1.3 Å for P", "hse06_gap_eV": 4.21, "r2scan_rvv10_gap_without_spin_orbit_coupling_eV": 3.13, "spin_orbit_coupling_included": true, "bare_ionisation_energy_eV": 6.09, "bare_electron_affinity_eV": 1.88}, "film": {"formula": "AlGaN2", "space_group": "Pmc2_1", "lattice_lengths_A": [3.141, 5.435, 5.088], "face": "(100)", "cells_in_the_ending": 1, "outer_planes_before_relaxing": "Al₂N₂, Ga₂N₂ at 1.6 Å", "on_the_relaxed_bare_face": "each element's outermost atom lies at a depth of 0.0 Å for N, 0.2 Å for Al and 1.6 Å for Ga", "note": "The lattice lengths are the unstrained crystal's, and the bare levels the strained film's.", "hse06_gap_eV": 4.39, "r2scan_rvv10_gap_without_spin_orbit_coupling_eV": 3.55, "spin_orbit_coupling_included": true, "bare_ionisation_energy_eV": 6.61, "bare_electron_affinity_eV": 2.22}, "fit": "1 cell of AlGaN₂(100) on 1 of Zn₂PN₃(100), with [001] along [001], in 26.8 Å² and 96 atoms; the film is strained by +0.1% and −3.3% in the plane and +1.0% along its normal", "values": {"valence_offset_eV": 0.21, "conduction_offset_eV": 0.39, "work_of_separation_J_per_m2": 4.14, "shortest_distance_across_A": 1.94, "interface_dipole_eV": 0.73, "alignment": "staggered (type II), with the lower conduction edge in Zn₂PN₃ and the higher valence edge in AlGaN₂"}, "standard_errors": {}, "definitions": {"valence_offset_eV": "The film's valence edge less the substrate's.", "conduction_offset_eV": "The film's conduction edge less the substrate's.", "work_of_separation_J_per_m2": "The energy to part the interface into two relaxed slabs, with the film still strained.", "shortest_distance_across_A": "The shortest distance between an atom of the substrate and one of the film.", "interface_dipole_eV": "How far joining raises the film's levels against the substrate's, from where a common vacuum level puts them."}, "search": ["the learned potential PET-MAD, with D3's dispersion, relaxed 32 placings of 2 pairs of endings, and has a work of separation of 4.25 J/m² for this one", "Zn₂PN₃ ends, before relaxing and in one cell of its face, in Zn₂N₂, P₂N₂ at 1.5 Å, Zn₂N₂ at 3.0 Å", "AlGaN₂ ends, before relaxing and in one cell of its face, in Al₂N₂, Ga₂N₂ at 1.6 Å", "AlGaN₂'s indices are on its ordered cell's axes, and its (100) is the (11-20) face of its parent wurtzite"], "other_endings": ["in the same DFT with AlGaN₂ ending in Ga₂N₂, Al₂N₂ at 1.6 Å, which ranks 0.38 J/m² behind: valence offset +0.14 eV, conduction offset +0.32 eV, dipole +0.95 eV and work of separation 3.75 J/m², with a bare ionisation energy of 6.90 eV for AlGaN₂ and N–Zn nearest across (its joined cell's furthest atom, of N, moved 0.09 Å)"], "bonding": "shortest distance across 1.94 Å (Al–N, the film's atom first); contacts within 1.17 times their covalent radii and 0.7 Å of both atoms' shortest: Al–N 7.5 per nm² at 1.94 Å, N–Zn 7.5 per nm² at 1.94 Å", "structure": {"cell_A": [[4.92, 0.0, 0.0], [0.0, 5.438, 0.0], [0.0, 0.0, 50.4]], "symbols": "Zn Zn N N P P N N N N Zn Zn Zn Zn N N P P N N N N Zn Zn Zn Zn N N P P N N N N Zn Zn Zn Zn N N P P N N N N Zn Zn Ga Ga N N Al Al N N Ga Ga N N Al Al N N Ga Ga N N Al Al N N Ga Ga N N Al Al N N Ga Ga N N Al Al N N Ga Ga N N Al Al N N", "substrate_atoms": 48, "positions_from_the_learned_potential_A": [[2.55, 3.49, 7.38], [0.09, 1.95, 7.37], [4.45, 3.79, 7.29], [1.99, 1.64, 7.29], [2.39, 0.88, 8.64], [4.85, 4.56, 8.64], [4.11, 0.65, 8.66], [1.65, 4.79, 8.66], [2.0, 1.65, 10.02], [4.46, 3.79, 10.01], [0.0, 1.85, 10.24], [2.47, 3.58, 10.24], [2.46, 0.87, 11.79], [4.92, 4.57, 11.79], [4.45, 1.07, 11.99], [1.99, 4.37, 11.99], [2.4, 3.59, 13.34], [4.86, 1.85, 13.34], [4.1, 3.36, 13.34], [1.64, 2.08, 13.34], [1.99, 4.37, 14.68], [4.45, 1.07, 14.68], [4.92, 4.57, 14.87], [2.46, 0.87, 14.87], [2.46, 3.58, 16.46], [4.92, 1.85, 16.46], [4.45, 3.79, 16.65], [1.99, 1.65, 16.65], [2.4, 0.87, 17.99], [4.86, 4.57, 17.99], [4.1, 0.64, 17.99], [1.64, 4.79, 17.99], [1.98, 1.66, 19.33], [4.44, 3.77, 19.33], [4.91, 1.85, 19.53], [2.45, 3.59, 19.53], [2.46, 0.88, 21.09], [4.92, 4.56, 21.09], [4.45, 1.04, 21.3], [1.98, 4.4, 21.3], [2.4, 3.59, 22.63], [4.86, 1.84, 22.63], [4.11, 3.36, 22.59], [1.64, 2.08, 22.59], [2.02, 4.36, 24.0], [4.48, 1.08, 24.0], [4.91, 4.55, 24.15], [2.45, 0.89, 24.15], [2.59, 0.75, 42.93], [0.13, 4.69, 42.93], [4.39, 0.97, 43.11], [1.93, 4.47, 43.11], [0.01, 1.83, 41.57], [2.48, 3.6, 41.57], [1.88, 1.84, 41.54], [4.34, 3.6, 41.54], [2.48, 0.91, 39.93], [0.02, 4.53, 39.93], [4.41, 0.96, 39.96], [1.95, 4.48, 39.96], [0.02, 1.82, 38.36], [2.48, 3.62, 38.36], [1.88, 1.85, 38.36], [4.34, 3.59, 38.36], [2.48, 0.92, 36.78], [0.02, 4.52, 36.78], [4.41, 0.94, 36.78], [1.95, 4.49, 36.78], [0.01, 1.81, 35.2], [2.47, 3.62, 35.2], [1.88, 1.84, 35.2], [4.34, 3.6, 35.2], [2.48, 0.92, 33.61], [0.02, 4.52, 33.61], [4.41, 0.94, 33.61], [1.95, 4.49, 33.61], [0.01, 1.81, 32.02], [2.47, 3.62, 32.02], [1.88, 1.84, 32.02], [4.34, 3.6, 32.02], [2.47, 0.91, 30.44], [0.01, 4.53, 30.44], [4.4, 0.95, 30.44], [1.94, 4.49, 30.44], [0.02, 1.82, 28.85], [2.48, 3.62, 28.85], [1.88, 1.85, 28.87], [4.34, 3.59, 28.87], [2.47, 0.91, 27.28], [0.01, 4.53, 27.29], [4.4, 0.95, 27.26], [1.95, 4.49, 27.26], [0.04, 1.86, 25.71], [2.5, 3.58, 25.71], [1.88, 1.84, 25.73], [4.34, 3.6, 25.73]], "relaxed_positions_A": [[2.55, 3.49, 7.38], [0.09, 1.95, 7.37], [4.45, 3.79, 7.29], [1.99, 1.64, 7.29], [2.39, 0.88, 8.64], [4.85, 4.56, 8.64], [4.11, 0.65, 8.66], [1.65, 4.79, 8.66], [2.0, 1.65, 10.02], [4.46, 3.79, 10.01], [0.0, 1.85, 10.24], [2.47, 3.58, 10.24], [2.46, 0.87, 11.79], [4.92, 4.57, 11.79], [4.45, 1.07, 11.99], [1.99, 4.37, 11.99], [2.4, 3.59, 13.34], [4.86, 1.85, 13.34], [4.1, 3.36, 13.34], [1.64, 2.08, 13.34], [1.99, 4.37, 14.68], [4.45, 1.07, 14.68], [4.92, 4.57, 14.87], [2.46, 0.87, 14.87], [2.46, 3.58, 16.46], [4.92, 1.85, 16.46], [4.45, 3.79, 16.65], [1.99, 1.65, 16.65], [2.4, 0.87, 17.99], [4.86, 4.57, 17.99], [4.1, 0.64, 17.99], [1.64, 4.79, 17.99], [1.99, 1.66, 19.33], [4.45, 3.78, 19.33], [4.92, 1.85, 19.53], [2.46, 3.59, 19.53], [2.46, 0.88, 21.1], [4.92, 4.56, 21.1], [4.45, 1.04, 21.3], [1.99, 4.4, 21.3], [2.41, 3.59, 22.63], [4.87, 1.85, 22.63], [4.1, 3.35, 22.59], [1.64, 2.08, 22.59], [2.02, 4.36, 24.01], [4.48, 1.08, 24.01], [4.92, 4.55, 24.15], [2.46, 0.89, 24.15], [2.59, 0.75, 42.95], [0.13, 4.69, 42.95], [4.39, 0.97, 43.13], [1.93, 4.47, 43.13], [0.01, 1.83, 41.59], [2.48, 3.6, 41.59], [1.88, 1.84, 41.56], [4.34, 3.6, 41.56], [2.48, 0.91, 39.95], [0.02, 4.53, 39.95], [4.41, 0.96, 39.97], [1.95, 4.48, 39.97], [0.02, 1.82, 38.38], [2.48, 3.62, 38.38], [1.88, 1.85, 38.38], [4.34, 3.59, 38.38], [2.48, 0.92, 36.8], [0.02, 4.52, 36.8], [4.41, 0.94, 36.8], [1.95, 4.49, 36.8], [0.01, 1.81, 35.22], [2.47, 3.62, 35.21], [1.88, 1.84, 35.21], [4.34, 3.6, 35.22], [2.48, 0.92, 33.63], [0.02, 4.52, 33.63], [4.41, 0.94, 33.63], [1.95, 4.49, 33.63], [0.01, 1.81, 32.04], [2.47, 3.62, 32.04], [1.88, 1.84, 32.04], [4.34, 3.6, 32.04], [2.47, 0.92, 30.46], [0.02, 4.52, 30.46], [4.41, 0.95, 30.45], [1.95, 4.49, 30.45], [0.02, 1.82, 28.87], [2.48, 3.62, 28.87], [1.88, 1.85, 28.88], [4.34, 3.59, 28.88], [2.48, 0.91, 27.3], [0.02, 4.53, 27.3], [4.41, 0.95, 27.27], [1.95, 4.49, 27.27], [0.04, 1.86, 25.72], [2.5, 3.58, 25.72], [1.88, 1.84, 25.74], [4.34, 3.6, 25.74]], "largest_force_eV_per_A": 0.032}, "run_times": ["structure search with the learned potential PET-MAD and D3 (96 atoms): 220 s on 16 vCPUs (AMD EPYC).", "r²SCAN+rVV10 potentials and edges of a bulk crystal in our DFT code, 2 runs (8 to 12 atoms): 5 s each on 16 vCPUs (AMD EPYC).", "HSE06 band edges of a bulk crystal in our DFT code, 2 runs (8 to 12 atoms): 7 to 9 s each on 16 vCPUs (AMD EPYC).", "r²SCAN+rVV10 relaxation of a slab in our DFT code, 5 runs (48 to 96 atoms): 35 to 137 s each on 16 vCPUs (AMD EPYC).", "r²SCAN+rVV10 single point of a slab in our DFT code, 5 runs (48 to 96 atoms): 13 to 78 s each on 16 vCPUs (AMD EPYC)."]}